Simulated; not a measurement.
{"material": "amorphous Ge₉Sb₉Te₅₀.₈Se₃₁.₂", "family": "chalcogenide glasses", "design": {"Ge": 9, "As": 0, "Sb": 9, "Si": 0, "Ga": 0, "chalcogens": {"Te": 62, "Se": 38}}, "nominal_atomic_percent": {"Ge": 9, "Sb": 9, "Te": 50.84, "Se": 31.16}, "method": "One small cell of this glass, which a learned potential quenched from the melt. r²SCAN-D3 in the DFT code relaxed the atoms without spin, in a cell whose volume the potential had set, and HSE06 was run on the result. A gap lies between a cell's highest filled and lowest empty levels at Γ. The gap without tail states leaves about four orbitals per hundred atoms out of each band. The formation energy is from the elements' crystals, with no correction. The quench is many orders of magnitude faster than any real melt's, and the glass has no hydrogen or pores, so a deposited film may be denser or lighter. This composition may crystallise or unmix when it is really melted. In tests r²SCAN-D3 lowered the potential's resting cells by 20 to 75 meV/atom, so the potential's structures are approximate.", "check_against_measurements": "None of these values has been checked against measurements.", "atoms_in_the_cell": {"Ge": 8, "Sb": 6, "Se": 25, "Te": 41}, "shows_crystalline_order": false, "formation_energy_ev_per_atom": -0.012, "r2scan_gap_ev": 0.725, "r2scan_gap_without_tail_states_ev": 1.137, "hse06_gap_ev": 1.007, "hse06_gap_without_tail_states_ev": 1.51, "relaxation": {"converged": true, "steps": 15, "energy_change_ev": -2.573, "largest_force_left_ev_per_angstrom": 0.041}, "structure_from_the_learned_potential": {"cubic_cell_side_angstrom": 13.987, "positions_angstrom": {"Ge": [[13.529, 13.153, 13.026], [4.218, 8.023, 3.882], [0.934, 3.009, 12.995], [1.554, 10.222, 13.385], [11.141, 3.562, 7.954], [8.297, 4.329, 6.054], [7.537, 11.504, 1.116], [3.816, 3.459, 11.002]], "Sb": [[2.002, 7.137, 11.914], [0.702, 4.692, 8.863], [3.292, 1.516, 1.425], [8.462, 5.835, 2.671], [7.29, 1.125, 2.173], [11.353, 10.361, 12.841]], "Se": [[0.1, 4.751, 11.506], [5.818, 13.009, 1.757], [1.381, 13.708, 8.876], [13.231, 2.493, 8.299], [1.309, 9.55, 1.674], [1.844, 12.584, 13.143], [10.792, 4.281, 0.059], [13.828, 0.145, 5.531], [6.551, 9.373, 0.739], [5.468, 2.809, 0.972], [13.728, 9.202, 12.223], [4.135, 5.487, 12.17], [2.221, 7.675, 5.156], [9.354, 6.49, 6.147], [4.645, 10.243, 3.099], [6.936, 4.244, 4.093], [1.89, 0.524, 6.715], [1.877, 3.733, 1.038], [9.967, 2.622, 6.062], [4.221, 6.701, 1.919], [3.482, 9.271, 12.439], [3.153, 3.707, 8.741], [3.252, 1.791, 4.065], [2.512, 1.66, 11.898], [6.612, 4.011, 7.703]], "Te": [[10.878, 8.053, 10.421], [8.453, 12.441, 12.836], [1.803, 7.83, 9.037], [5.553, 1.347, 5.107], [7.196, 5.331, 0.185], [11.614, 6.052, 7.337], [8.985, 13.587, 8.647], [9.915, 9.937, 6.73], [5.033, 12.251, 10.526], [6.145, 2.283, 11.291], [6.289, 7.609, 5.406], [1.69, 7.011, 1.318], [5.575, 0.615, 9.195], [9.344, 13.645, 4.06], [5.4, 9.317, 7.392], [13.657, 4.436, 4.484], [13.224, 9.094, 8.482], [9.058, 0.956, 13.842], [5.429, 12.68, 6.059], [11.067, 8.068, 1.706], [10.991, 12.467, 7.108], [12.556, 7.935, 4.061], [12.814, 10.661, 4.439], [3.259, 11.694, 4.661], [7.384, 5.732, 9.442], [2.275, 5.101, 5.182], [10.648, 0.812, 10.487], [0.595, 10.645, 6.575], [12.784, 1.622, 13.407], [12.394, 12.159, 10.851], [2.764, 11.534, 9.066], [12.336, 11.956, 1.003], [9.286, 11.118, 3.041], [12.538, 6.178, 0.249], [7.269, 9.116, 12.219], [13.786, 1.796, 3.58], [8.82, 9.497, 9.274], [4.925, 7.327, 9.274], [10.381, 3.729, 2.521], [9.751, 3.526, 10.164], [8.926, 6.94, 12.548]]}}, "structure_relaxed_by_dft": {"cubic_cell_side_angstrom": 13.987, "positions_angstrom": {"Ge": [[13.721, 13.157, 13.224], [3.957, 7.914, 4.097], [0.881, 3.1, 12.819], [1.593, 10.177, 13.544], [11.347, 3.868, 7.891], [8.358, 4.353, 6.005], [7.527, 11.318, 1.343], [3.834, 3.412, 10.835]], "Sb": [[2.167, 7.046, 12.008], [0.849, 4.894, 8.452], [2.997, 1.508, 1.365], [8.593, 5.851, 2.571], [7.007, 1.144, 2.177], [11.476, 10.423, 13.116]], "Se": [[0.175, 4.815, 11.391], [5.782, 12.894, 1.633], [1.315, 13.896, 8.851], [13.395, 2.72, 7.87], [0.942, 9.433, 1.745], [2.002, 12.492, 13.114], [11.218, 4.373, 13.934], [13.639, 0.154, 5.356], [6.745, 9.097, 1.103], [5.236, 2.653, 0.952], [13.823, 9.178, 12.268], [4.31, 5.411, 12.024], [1.883, 7.603, 5.334], [9.301, 6.535, 5.902], [4.251, 10.077, 3.101], [7.138, 4.129, 3.97], [1.765, 0.257, 6.55], [1.814, 3.798, 0.922], [10.193, 2.829, 6.035], [4.103, 6.605, 2.15], [3.582, 9.26, 12.698], [3.154, 3.728, 8.567], [2.998, 1.787, 4.064], [2.491, 1.708, 11.854], [6.829, 3.897, 7.737]], "Te": [[10.697, 8.712, 10.736], [8.73, 12.109, 13.12], [2.257, 7.803, 9.077], [5.414, 1.429, 4.875], [7.369, 5.088, 0.22], [11.495, 6.46, 7.317], [8.967, 13.759, 9.227], [10.145, 10.263, 6.947], [4.814, 11.946, 9.96], [6.035, 2.032, 10.804], [6.057, 7.31, 5.469], [1.619, 6.981, 1.446], [5.26, 0.349, 8.715], [9.654, 13.642, 3.749], [5.694, 9.284, 7.371], [13.374, 4.477, 4.124], [13.628, 8.949, 8.694], [9.52, 0.365, 0.496], [5.346, 12.723, 5.811], [10.929, 8.062, 1.433], [10.314, 13.126, 6.899], [12.141, 7.952, 3.927], [12.703, 10.618, 4.595], [3.118, 11.826, 4.526], [7.631, 5.562, 9.52], [1.89, 5.042, 5.528], [10.934, 0.945, 10.769], [0.679, 10.516, 6.61], [12.892, 1.606, 13.54], [12.376, 12.27, 11.099], [2.064, 11.517, 9.35], [12.794, 12.035, 1.326], [9.159, 11.005, 3.328], [12.586, 6.603, 13.664], [6.816, 8.735, 12.541], [13.893, 1.827, 3.443], [8.615, 9.619, 9.116], [5.404, 7.44, 9.48], [10.722, 3.872, 2.411], [10.204, 3.793, 10.222], [8.893, 6.928, 12.462]]}}, "run_times": ["a learned potential's quench at 0.5 K/ps in LAMMPS, 4 melts to a run, 4 runs (398 to 401 atoms): 5,996 to 6,109 s each on 4 vCPUs (AMD EPYC).", "a learned potential's quench of 6 small cells in LAMMPS (81 atoms): 215 s on 4 vCPUs (AMD EPYC).", "r²SCAN-D3 relaxation, 6 runs (78 to 81 atoms): 276 to 1,101 s each on 16 vCPUs (AMD EPYC).", "r²SCAN-D3 single point, 6 runs (78 to 81 atoms): 10 to 29 s each on 16 vCPUs (AMD EPYC, Intel Xeon).", "HSE06 single point, 6 runs (78 to 81 atoms): 33 to 75 s each on 16 vCPUs (AMD EPYC, Intel Xeon)."]}